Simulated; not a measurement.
{"formula": "Cs2NpSe3", "space_group": "C2/m", "property": "magnetic ordering temperature, exchange couplings and magnons", "method": {"name": "r²SCAN linear response, with a classical Monte Carlo", "program": "The DFT code and UppASD 6.0.2", "known_error": "Our tests had too few crystals with such spins to give its error."}, "notes": ["These values belong to the calculated collinear order, which may well not be the real one, and another order would have others.", "The spins are turned slightly, with all the electrons free to relax, and the energy is mapped on E = −Σ J e·e over pairs of unit vectors, so a positive J favours parallel spins.", "The response is on a k-mesh of 24 points, with 252 empty bands and a smearing of 0.05 eV.", "The Curie–Weiss temperature is much rougher than an ordering temperature, and can have the wrong sign where couplings compete.", "With the same couplings, quantum spins S would have mean-field and Curie–Weiss temperatures (S + 1)/S times as large as these classical ones.", "The remaining notes are on the crystal's structure and ground state.", "A partly filled 5f shell has several states in r²SCAN, and a calculation can end in one that is up to 0.1 eV per atom above the lowest, with another gap and another ranking of the magnetic orders.", "The ground state's moments on neptunium are the spins alone, without the orbital moments that spin–orbit coupling brings. The real moments on neptunium, and their order, may be quite different, or they may vanish.", "r²SCAN puts the filled 5f levels of neptunium too high and the empty ones too low, so the real gap may be much wider than r²SCAN's.", "With spin–orbit coupling a gap in r²SCAN+rVV10 is usually too narrow, so it needn't be nearer the real one than the gap without.", "r²SCAN+rVV10 can choose the wrong magnetic order, or give one to a crystal that really has none."], "caution": "Some of these results are doubtful; see the notes after them.", "structure": {"cell": {"a": 7.776, "b": 13.391, "c": 8.697, "beta": 107.53}, "sites": [["Cs", "2a", 0, 0, 0], ["Cs", "2d", 0, 0.5, 0.5], ["Cs", "4g", 0, 0.3538, 0], ["Np", "4h", 0, 0.1682, 0.5], ["Se", "4i", 0.1719, 0, 0.6871], ["Se", "8j", 0.2347, 0.1975, 0.3037]], "relaxed_in": "r²SCAN+rVV10", "starting_structure": "a guess, made by putting other elements into another crystal's structure, and relaxing or resizing it with learned potentials"}, "values": {"neel_temperature_K": null}, "ground_state": {"method": "r²SCAN+rVV10", "program": "dft", "energy_above_hull_meV_per_atom": 0, "magnetic_order": "antiferromagnetic"}, "notes_on_the_results": {"notes": ["Because of the f moments of Np, none of the figures below is given as a value.", "In this calculation it is an insulator. Its spins are Np 3.00 μB, with what they induce around them. Spin–orbit coupling is left out, and the functional describes the f moments of Np badly, so what follows may be far from the truth.", "The chief couplings in meV, each with the first atom's number of such neighbours and how their spins lie: Np–Np +5.17 (2 at 4.46 Å, half opposed), +3.19 (1 at 4.51 Å, opposed), −0.14 (2 at 7.78 Å, opposed).", "All of one atom's couplings add up to: Np −1.70 meV. In such a sum each counts as positive where it favours this order. The model fades them out between 7 and 14 Å, and each sum is of the faded ones, though the chief couplings are given whole. Pairs that the crystal's symmetry relates have different couplings in this order, which no Heisenberg model on a rigid lattice would give. The couplings are therefore averaged, and then add up to: Np −2.87 meV. In the model, parallel spins lie 8.1 meV per spin below this order, with the structure held.", "Cooled in UppASD, the model ends in another collinear order, 8.1 meV per spin below this order. In that state the Np–Np pairs at 4.46 Å that are opposed in this order have a mean cosine of +1.00, and the Np–Np pairs at 4.51 Å that are opposed in this order have a mean cosine of +1.00. That is for the averaged couplings. With those that were calculated, a small turn lowers this order's energy markedly, so a canted state or another order may lie lower.", "In a classical Monte Carlo (UppASD) the cooled state orders at 18 K, against 51 K in mean field. That state isn't the collinear order that was calculated. Couplings from small turns may not hold so far from the calculated order, so they suggest only that turning some spins would lower it. In one direction its order has next to no stiffness, since its layers or chains are hardly coupled or since couplings cancel, and a lone layer or chain of such spins never quite orders. So the Monte Carlo's figure is only an estimate: the temperature at which the order spreads across the finite sample that was simulated, or across one of its layers. Whether and where the real crystal orders would depend on its anisotropy and on quantum fluctuations, which are left out. The Curie–Weiss temperature is +51 K for these classical spins.", "In our tests this response put near neighbours' couplings up to about 4 meV too far in favour of the order that it started from. With couplings as weak as these, that can decide whether the order is stable, and raise its temperature and its magnons' energies and speeds.", "The remaining notes are on the crystal's structure and ground state.", "The ground state's band edges weren't searched for again with spin–orbit coupling, so its gap with that may be too wide."]}, "run_times": {"this_property": ["r²SCAN single point (24 atoms, 18 k-points, spin-polarised, light settings): 51 s on 16 vCPUs (AMD EPYC).", "r²SCAN single point with exchange couplings (24 atoms, 24 k-points, spin-polarised): 4.9 min on 32 vCPUs (AMD EPYC).", "UppASD, classical Heisenberg Monte Carlo temperature scan with the model's ground state (4 spins and 114 couplings per cell, supercells of some thousands of spins): 52 s on 16 vCPUs (Intel Xeon).", "Together these used 3.1 vCPU-hours."]}}